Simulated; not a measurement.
{"film": "amorphous In–Si oxide (In:Si = 14:1)", "defect": "an oxygen vacancy", "series": "Oxygen vacancies in amorphous In–Si oxide (In:Si = 14:1), from site to site", "method": "Plane-wave PAW DFT in our DFT code, at the one k-point (¼, ¼, ¼) and at the film's own fixed lattice. r²SCAN found the structures, with the middle of a smooth cutoff at 330 eV in the searches and then at 540 eV. HSE06, DD-PBE0 and HISS are single points at those structures, at 510 eV. DD-PBE0 has 1/ε∞ = 0.252 of exact exchange, by the film's calculated ε∞, and HISS is a double range-separated hybrid. An even number of electrons was relaxed without spin, and then tested for a lower magnetic state in r²SCAN, but in the hybrids only at saddles with a narrow gap. \"HSE06, relaxed\" is no single point, but has each structure converged again in HSE06. At each charge DFT relaxed starting structures about the site, and for a full shell that stayed there a learned potential proposed more. The lowest form at the site was taken, which needn't be the lowest in the cell. Where hops were searched, it then settled, step by step, into any lower minimum that it reaches with its electrons kept, either over less than 0.2 eV or, if that minimum is no hop away, by a way no higher than its lowest hop. Values are for the settled form unless they say otherwise. A vacancy lies at that O site of the perfect film which is left over when all O are matched to those by the least movement, so it can move while trapped electrons stay on some of the same metals. An ionised one often settles at another site, and its main level then includes that move. Annealing, which wasn't done, would let an ionised one find lower sites and the glass close up further about it, and so raise its levels. Where no other start held two electrons, some moved metals or an O by 1 to 3 Å to make room for them, and how fast such a form arises is unknown. A hop moves an O or H by over 1.5 Å to another site, or changes what an H is bonded to. It keeps any trapped electrons at every minimum and saddle on its way, and in r²SCAN has a barrier back of at least 0.15 eV. Its barrier is r²SCAN's highest saddle over the start, with no zero-point energy or correction for images. Where it has several, those within 0.1 eV of that one were tested too, and some lower ones, as where its prefactor is large. Its rate adds the waiting time over any of them that lengthens the wait by a quarter or more in some method. An untested one may still be the slowest. A rate is along that one way, and counts no time in any minimum but the start. A hop's end may fall further. A single hop may be undone, so these aren't the activation energies of diffusion. Climbing-image nudged elastic bands (NEBs) ran towards the likeliest neighbouring minima. A saddle was sought at each hump, and any that converged was relaxed down both sides, until saddles, or NEBs with no hump, joined the two ends, or a few rounds had run. The lowest hops found are given, with each sort of end in turn. Rates are from harmonic transition-state theory with quantum modes and no thermal expansion, times Skodje and Truhlar's tunnelling factor for a parabolic barrier. A prefactor is one saddle's rate divided by exp(−barrier/kT), so it includes the zero-point energy, which the barrier leaves out. Every method's rate has r²SCAN's prefactor, in which any other mode within 15 cm⁻¹ of zero counts as 15. The modes are the whole cell's, at the lower cutoff. Structures and charges are r²SCAN's. A metal counts as bonded to O and to H within 2.65 and 2.45 Å for In and 2.15 and 1.95 Å for Si. A bond to O is broken or made if it passes that by 0.15 Å on both sides. Coordinates are in Å from the O, the vacant site, the H or the middle of two H.", "film's_making": "The film is modelled by 6 cubic and periodic cells of 152 atoms, with no surface and no hydrogen of their own. They're fully oxidised (In at +3, Si at +4), so no cation dopes them, and they have no carriers. A learned potential cooled each from a melt, at 30 K/ps from 1,900 to 700 K, at no pressure. Its cations began mixed at random, and cells so small can't show whether they would separate. 1 more of this film's cells was dropped for beginning to crystallise. r²SCAN relaxed the cells to zero pressure, though a cube keeps a shear stress, mostly of 1 to 2 GPa, and aged them: it put a vacancy (neutral, and +2) or a proton at each O, or a hydride beside each metal atom, relaxed, undid that and relaxed again, and kept forms that were over 0.04 eV lower with no O–O or metal–metal bond. A wider search can still find lower ones. A sputtered or ALD film isn't made so, and its structure may differ.", "known_errors": "A random sample of defects was repeated, across some tens of amorphous oxides of In or Sn with various other cations. At the same structures, 55 r²SCAN barriers differed in VASP by 0.04 eV (root mean square; 5% of their mean). Against the RPA at the same structures, 227 barriers differed by 14% of their mean in r²SCAN, 8% in HSE06, 7% in DD-PBE0 and 18% in HISS (root mean squares). On average r²SCAN's were 7% lower, and HISS's 7% higher. The following tests are of the same methods in amorphous In–Ga–Zn oxides, and not in this film. At 34 sites r²SCAN's search was repeated with twice the effort and another seed. Of their 50 lowest barriers, 37 stayed within 0.05 eV. The rest moved by a median of 24%, and three several-fold, mostly as the defect began in another form. At the full cutoff and with opposite finite differences, 12 hops' r²SCAN prefactors moved by 0.08 of a decade (root mean square; 20%), but the harmonic approximation itself wasn't tested. Converged again in cells eight times as large, in r²SCAN at the lower cutoff, 61 barriers moved by 0.10 eV (root mean square; 12% of their mean), and most where the defect rearranges the film widely. Nine more had saddles whose filled level lay over r²SCAN's conduction edge or within 0.3 eV of it, and at least four of those ionised. Even with their electrons kept at the defect, the nine fell by 25% on average (17% in HSE06 at those structures), and two by over 75%. ", "lab_check": "Nothing that this method gives for defects in this film has been checked against measurements. Against six measured amorphous oxides with Sn or Mg, HSE06's gaps were on average 31% too narrow, and HISS's and DD-PBE0's 12 and 15% off (root mean squares). What follows is of the same method in oxides of In, Ga and Zn alone. We found no measured barrier or rate that is known to be this defect's, so these values are unchecked. Models of films' anneals and transistors' drift that were built on like calculations have missed their tests against measurements.", "cell": {"atoms": "In56 Si4 O92", "side_Å": 12.56, "film's_density_g/cm³": 6.66}, "site": "cell 1, site 74 (In4), an O that was chosen at random, apart from its cell's others, but its defect then led to a lower form of the cell, in which it needn't be a typical one", "charges": [{"charge": "+2", "start": {"vacant_O_site_in_the_perfect_film,_which_isn't_the_chosen_one": {"its_metals_(and_how_many_O_each_has)": "In at 2.06 Å (5 O), In at 2.15 Å (5 O), In at 2.27 Å (6 O), In at 2.51 Å (6 O)", "Bader_charge_e": -1.27, "electron's_potential_energy_over_the_mean_at_O_eV": 0.3}}, "search": "11 relaxations at neighbouring places, 13 NEBs and 13 saddles, after pooling with another search in this cell", "hops": [{"hop": "the vacancy moves", "saddles_on_the_way": 2, "film's_change": {"furthest_move": "O by 1.57 Å", "move_over_0.5_Å": "10 O and 1 In", "bonds_broken": "7 In–O", "bonds_made": "6 In–O and 1 Si–O"}, "saddle": {"its_unstable_mode_moves_most": "O", "moving_O's_metals": "In at 2.08 Å (5 O), In at 2.12 Å (5 O), In at 2.17 Å (6 O)", "atoms_within_3.5_Å_of_the_moving_O_xyz": "O 0.00 0.00 0.00; In -1.25 0.55 1.57; In -1.48 -0.46 -1.44; In 1.97 0.50 -0.76; O -2.76 0.47 0.03; O 2.44 0.44 1.33; O -1.15 -2.48 -0.85; O 1.73 -1.20 -1.99; In -0.80 -2.60 1.17; O 1.32 2.41 -1.44; O -0.43 0.66 -3.06; O -0.83 2.52 1.83; O -2.20 -1.25 2.13; O 1.21 -3.11 0.82; O -0.06 0.59 3.39; In 1.47 1.81 2.61", "imaginary_wavenumber_cm⁻¹": 59}, "end": {"metals_about_the_emptied_site": "In4"}, "end_over_the_start_eV": {"r²SCAN": 0.14, "HSE06": 0.21, "DD-PBE0": 0.22, "HISS": 0.41, "HSE06, relaxed": 0.19}, "barrier_eV": {"r²SCAN": 0.45, "HSE06": 0.47, "DD-PBE0": 0.48, "HISS": 0.56, "HSE06, relaxed": 0.44}, "barrier's_range_across_methods": {"eV": 0.12, "percent_of_their_mean": 24}, "zero-point_change_eV": -0.03, "rates": {"100 °C": {"prefactor_THz": 290.0, "log10_of_the_rate_per_second": {"r²SCAN": 8.4, "HSE06": 8.1, "DD-PBE0": 8.0, "HISS": 6.9, "HSE06, relaxed": 8.5}, "range_in_decades": 1.6}, "250 °C": {"prefactor_THz": 280.0, "log10_of_the_rate_per_second": {"r²SCAN": 10.1, "HSE06": 9.9, "DD-PBE0": 9.9, "HISS": 9.1, "HSE06, relaxed": 10.2}, "range_in_decades": 1.1}, "400 °C": {"prefactor_THz": 270.0, "log10_of_the_rate_per_second": {"r²SCAN": 11.1, "HSE06": 10.9, "DD-PBE0": 10.9, "HISS": 10.3, "HSE06, relaxed": 11.1}, "range_in_decades": 0.9}}}, {"hop": "the vacancy moves", "saddles_on_the_way": 2, "film's_change": {"furthest_move": "O by 2.02 Å", "move_over_0.5_Å": "6 O and 5 In", "bonds_broken": "9 In–O", "bonds_made": "9 In–O"}, "saddle": {"its_unstable_mode_moves_most": "O", "moving_O's_metals": "In at 2.07 Å (5 O), In at 2.13 Å (6 O), In at 2.27 Å (6 O)", "atoms_within_3.5_Å_of_the_moving_O_xyz": "O 0.00 0.00 0.00; In 1.18 -0.72 1.55; In -1.93 0.86 -0.25; In 1.47 1.00 -1.41; O -0.63 1.11 -2.16; O 2.38 -0.80 -0.20; In 1.26 -1.98 -1.63; O -2.43 0.02 1.64; O 1.61 1.15 2.32; O -1.36 2.62 0.81; In 0.64 2.93 1.10; In -1.94 -1.99 1.73; O 0.12 -2.37 2.30; O -2.92 -0.67 -1.51", "imaginary_wavenumber_cm⁻¹": 95}, "end": {"metals_about_the_emptied_site": "In4"}, "end_over_the_start_eV": {"r²SCAN": 0.28, "HSE06": 0.25, "DD-PBE0": 0.25, "HISS": 0.29, "HSE06, relaxed": 0.22}, "barrier_eV": {"r²SCAN": 1.29, "HSE06": 1.24, "DD-PBE0": 1.25, "HISS": 1.26, "HSE06, relaxed": 1.23}, "barrier's_range_across_methods": {"eV": 0.05, "percent_of_their_mean": 4}, "zero-point_change_eV": 0.0, "rates": {"100 °C": {"prefactor_THz": 15.0, "log10_of_the_rate_per_second": {"r²SCAN": -4.2, "HSE06": -3.6, "DD-PBE0": -3.6, "HISS": -3.8, "HSE06, relaxed": -3.5}, "range_in_decades": 0.7}, "250 °C": {"prefactor_THz": 17.0, "log10_of_the_rate_per_second": {"r²SCAN": 0.8, "HSE06": 1.2, "DD-PBE0": 1.2, "HISS": 1.1, "HSE06, relaxed": 1.3}, "range_in_decades": 0.5}, "400 °C": {"prefactor_THz": 17.0, "log10_of_the_rate_per_second": {"r²SCAN": 3.6, "HSE06": 3.9, "DD-PBE0": 3.9, "HISS": 3.8, "HSE06, relaxed": 4.0}, "range_in_decades": 0.4}}}, {"hop": "the vacancy moves", "saddles_on_the_way": 2, "at_the_highest": "a rearrangement on the way", "film's_change": {"furthest_move": "O by 2.39 Å", "move_over_0.5_Å": "8 O", "bonds_broken": "8 In–O", "bonds_made": "7 In–O"}, "saddle": {"its_unstable_mode_moves_most": "O", "moving_O's_metals": "In at 2.03 Å (5 O), In at 2.07 Å (5 O)", "atoms_within_3.5_Å_of_the_moving_O_xyz": "O 0.00 0.00 0.00; In -0.66 -1.77 0.74; In 0.52 0.99 -1.74; O 1.53 -2.19 0.57; O -0.37 2.57 0.88; In 1.47 1.78 1.52; O -1.73 1.27 -1.93; O 1.89 2.14 -0.61; In -2.32 2.12 -0.08; O -0.80 -1.49 2.80; O 1.54 -0.37 -2.94; O 0.53 0.75 3.25; O -2.97 0.81 1.40; In 3.11 -0.91 1.05", "imaginary_wavenumber_cm⁻¹": 80}, "end": {"metals_about_the_emptied_site": "In3"}, "end_over_the_start_eV": {"r²SCAN": 1.28, "HSE06": 1.2, "DD-PBE0": 1.2, "HISS": 1.16, "HSE06, relaxed": 1.18}, "barrier_eV": {"r²SCAN": 1.68, "HSE06": 1.56, "DD-PBE0": 1.56, "HISS": 1.47, "HSE06, relaxed": 1.56}, "barrier's_range_across_methods": {"eV": 0.21, "percent_of_their_mean": 13}, "zero-point_change_eV": 0.03, "rates": {"100 °C": {"prefactor_THz": 3.0, "log10_of_the_rate_per_second": {"r²SCAN": -10.2, "HSE06": -8.6, "DD-PBE0": -8.6, "HISS": -7.3, "HSE06, relaxed": -8.5}, "range_in_decades": 2.8}, "250 °C": {"prefactor_THz": 3.9, "log10_of_the_rate_per_second": {"r²SCAN": -3.6, "HSE06": -2.5, "DD-PBE0": -2.5, "HISS": -1.6, "HSE06, relaxed": -2.4}, "range_in_decades": 2.0}, "400 °C": {"prefactor_THz": 4.3, "log10_of_the_rate_per_second": {"r²SCAN": 0.1, "HSE06": 0.9, "DD-PBE0": 0.9, "HISS": 1.6, "HSE06, relaxed": 1.0}, "range_in_decades": 1.6}}}, {"hop": "the vacancy moves", "saddles_on_the_way": 2, "film's_change": {"furthest_move": "O by 2.61 Å", "move_over_0.5_Å": "4 O", "bonds_broken": "7 In–O", "bonds_made": "5 In–O"}, "saddle": {"its_unstable_mode_moves_most": "O", "moving_O's_metals": "In at 1.99 Å (4 O), In at 2.06 Å (5 O), In at 2.44 Å (6 O)", "atoms_within_3.5_Å_of_the_moving_O_xyz": "O 0.00 0.00 0.00; In -0.74 1.52 -1.04; In -0.23 -1.86 -0.87; O 0.35 -1.92 1.43; In 0.39 0.09 2.40; O 0.50 2.02 1.75; In 2.45 -1.29 0.46; O -0.50 -1.37 -2.84; O 1.73 -2.40 -1.24; In 1.91 2.64 0.34; O 2.78 1.39 -1.10; In -1.82 -2.16 1.76; O 0.24 1.71 -2.87; O -0.25 3.34 -0.38; O -2.42 1.11 -2.15; O 2.58 -0.18 2.31; O -1.59 -0.58 3.05", "imaginary_wavenumber_cm⁻¹": 96}, "end": {"metals_about_the_emptied_site": "In4"}, "end_over_the_start_eV": {"r²SCAN": 1.61, "HSE06": 1.56, "DD-PBE0": 1.56, "HISS": 1.58, "HSE06, relaxed": 1.53}, "barrier_eV": {"r²SCAN": 1.89, "HSE06": 1.73, "DD-PBE0": 1.73, "HISS": 1.64, "HSE06, relaxed": 1.71}, "barrier's_range_across_methods": {"eV": 0.25, "percent_of_their_mean": 14}, "zero-point_change_eV": 0.04, "rates": {"100 °C": {"prefactor_THz": 2.3, "log10_of_the_rate_per_second": {"r²SCAN": -13.2, "HSE06": -11.0, "DD-PBE0": -11.0, "HISS": -9.8, "HSE06, relaxed": -10.7}, "range_in_decades": 3.4}, "250 °C": {"prefactor_THz": 3.0, "log10_of_the_rate_per_second": {"r²SCAN": -5.7, "HSE06": -4.2, "DD-PBE0": -4.2, "HISS": -3.3, "HSE06, relaxed": -4.0}, "range_in_decades": 2.4}, "400 °C": {"prefactor_THz": 3.4, "log10_of_the_rate_per_second": {"r²SCAN": -1.6, "HSE06": -0.4, "DD-PBE0": -0.4, "HISS": 0.2, "HSE06, relaxed": -0.3}, "range_in_decades": 1.9}}}]}, {"charge": "0", "start": {"vacant_O_site_in_the_perfect_film": {"its_metals_(and_how_many_O_each_has)": "In at 2.05 Å (6 O), In at 2.11 Å (5 O), In at 2.24 Å (6 O), In at 2.39 Å (5 O)", "Bader_charge_e": -1.26, "electron's_potential_energy_over_the_mean_at_O_eV": -0.12}, "trapped_electrons": {"of_the_highest_filled_level": "In with 4 O has 22% (and gains 0.77 e), In with 5 O has 11% (and gains 0.35 e)", "closest_of_those_metals": "In–In at 3.12 Å, against 3.51 in the perfect film"}}, "search": "13 relaxations at neighbouring places, 5 NEBs and 8 saddles", "ionising": "It can give electrons to the conduction band. In r²SCAN the lowest such way found has its top 0.17 eV over the start. That is only an upper bound, and has no rate, since the band lies well over its true edge at this k-point.", "hops": "None with a converged saddle and its electrons trapped all the way was found within about 3.5 eV, which doesn't show that there is none.", "notes": ["The search went on past any minimum in which its electrons stayed on the same two metals, or in the same lone pair of a Sn, Sb or Ge, and counted that as its own site."]}], "note_on_the_runs": "A run of rough relaxations has up to four, with the time of all and the steps of the longest.", "run_times": ["rough r²SCAN relaxations of a search, in our DFT code, 7 runs (151 atoms): 226 to 1,593 s each on 4 vCPUs (AMD EPYC, Intel Xeon).", "rough r²SCAN bands, with their saddles and descents, in our DFT code, 18 runs (151 atoms): 177 to 5,233 s each on 4 vCPUs (AMD EPYC, Intel Xeon).", "r²SCAN saddle search and single point, in our DFT code, 6 runs (151 atoms): 207 to 357 s each on 8 vCPUs (AMD EPYC, AMD EPYC 9755, Intel Xeon).", "a rough r²SCAN saddle and its descents, in our DFT code (151 atoms): 224 s on 4 vCPUs (AMD EPYC).", "single points in HSE06, DD-PBE0, HISS, with the search for lower states, in our DFT code, 8 runs (151 atoms): 34 to 45 s each on one H100.", "HSE06 saddle search and single point, in our DFT code, 4 runs (151 atoms): 26 to 37 s each on one H100.", "r²SCAN relaxation and single point, in our DFT code, 4 runs (151 atoms): 203 to 436 s each on 8 vCPUs (AMD EPYC).", "HSE06 relaxation and single point, in our DFT code, 4 runs (151 atoms): 19 to 22 s each on one H100.", "the whole cell's rough r²SCAN force constants, by finite differences, in our DFT code, 5 runs (151 atoms): 125 to 135 s each on one H100."]}